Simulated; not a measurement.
{"series": "Ordered monolayers: R = octadecyl; bare β-Ga₂O₃(010), rebuilt into ridges; 2.91 molecules per nm²", "what_changes": "the head", "about": "These values are gathered from the members' own records, and the series may have further members that aren't given here. A pair of members is compared in the methods that have both. The methods disagree on it if two put it in opposite orders, each by more than any stated margin, and it's otherwise too close to tell if one is within that margin. Signs are counted likewise. A percentage is null where the mean size is within the margin. Agreement between methods doesn't show that they're right.", "quantities": [{"quantity": "the energy of the equation, per molecule, in eV", "methods_and_checks": ["Plane-wave PAW DFT in VASP 6.6.1, at 0 K with no vibrations. rev-vdW-DF2 relaxed the structures, and r²SCAN+rVV10, optB88-vdW and BEEF-vdW are single points on those. These calculations missed our marks against measured monolayers, as their changes of work function are off by 69 to 87%, mostly too negative, and their energies are unchecked. A second, harder search of 55 random layers found a packing over 0.1 eV lower for 3 of them, by up to 0.3 eV (16%). It moved their changes of work function, which depend strongly on the packing, by about 0.14 eV (12%) on average, and by up to 1.6 eV."], "members": [{"member": "R–COOH → RCOO* + H*", "rev-vdW-DF2": -3.54, "r²SCAN+rVV10": -3.88, "optB88-vdW": -4.29, "BEEF-vdW": -3.02}, {"member": "R–NH₂ → RNH₂*", "rev-vdW-DF2": -2.86, "r²SCAN+rVV10": -3.06, "optB88-vdW": -3.53, "BEEF-vdW": -2.3}, {"member": "R–OH → RO* + H*", "rev-vdW-DF2": -2.92, "r²SCAN+rVV10": -3.15, "optB88-vdW": -3.57, "BEEF-vdW": -2.6}, {"member": "R–PO(OH)₂ → RPO₃H* + H*", "note": "Protons moved as it relaxed. In each cell the molecules have given 4 to the face, where by the equation they give 2. The values are of the relaxed structure. One of the face's Ga has moved by 1.3 Å under the layer, and the values include that change of the face.", "rev-vdW-DF2": -4.8, "r²SCAN+rVV10": -5.31, "optB88-vdW": -5.6, "BEEF-vdW": -4.06}, {"member": "R–SH → RS* + H*", "rev-vdW-DF2": -3.3, "r²SCAN+rVV10": -3.52, "optB88-vdW": -3.96, "BEEF-vdW": -2.92}, {"member": "R–SO₃H → RSO₃* + H*", "rev-vdW-DF2": -4.15, "r²SCAN+rVV10": -4.6, "optB88-vdW": -4.94, "BEEF-vdW": -3.52}], "agreement": {"margin": 0.1, "all methods": {"on_each_member's_sign": {"agree": 6, "disagree": 0}, "on_each_pair's_order": {"agree": 13, "disagree": 0, "too_close_to_tell": 2}}, "r²SCAN+rVV10 against rev-vdW-DF2": {"on_each_member's_sign": {"agree": 6, "disagree": 0}, "on_each_pair's_order": {"agree": 14, "disagree": 0, "too_close_to_tell": 1}, "mean_difference": -0.325, "mean_absolute_difference_as_percent_of_the_mean_size": 9.0, "mean_absolute_difference_in_changes_between_members_as_percent_of_their_mean_size": 17.2}, "optB88-vdW against rev-vdW-DF2": {"on_each_member's_sign": {"agree": 6, "disagree": 0}, "on_each_pair's_order": {"agree": 14, "disagree": 0, "too_close_to_tell": 1}, "mean_difference": -0.72, "mean_absolute_difference_as_percent_of_the_mean_size": 20.0, "mean_absolute_difference_in_changes_between_members_as_percent_of_their_mean_size": 9.0}, "BEEF-vdW against rev-vdW-DF2": {"on_each_member's_sign": {"agree": 6, "disagree": 0}, "on_each_pair's_order": {"agree": 13, "disagree": 0, "too_close_to_tell": 2}, "mean_difference": 0.525, "mean_absolute_difference_as_percent_of_the_mean_size": 14.6, "mean_absolute_difference_in_changes_between_members_as_percent_of_their_mean_size": 21.2}}}, {"quantity": "the change of work function, in eV", "methods_and_checks": ["Plane-wave PAW DFT in VASP 6.6.1, at 0 K with no vibrations. rev-vdW-DF2 relaxed the structures, and r²SCAN+rVV10, optB88-vdW and BEEF-vdW are single points on those. These calculations missed our marks against measured monolayers, as their changes of work function are off by 69 to 87%, mostly too negative, and their energies are unchecked. A second, harder search of 55 random layers found a packing over 0.1 eV lower for 3 of them, by up to 0.3 eV (16%). It moved their changes of work function, which depend strongly on the packing, by about 0.14 eV (12%) on average, and by up to 1.6 eV."], "members": [{"member": "R–COOH → RCOO* + H*"}, {"member": "R–NH₂ → RNH₂*", "rev-vdW-DF2": -2.18, "optB88-vdW": -2.18, "BEEF-vdW": -2.18}, {"member": "R–OH → RO* + H*"}, {"member": "R–PO(OH)₂ → RPO₃H* + H*", "note": "Protons moved as it relaxed. In each cell the molecules have given 4 to the face, where by the equation they give 2. The values are of the relaxed structure. One of the face's Ga has moved by 1.3 Å under the layer, and the values include that change of the face.", "rev-vdW-DF2": -1.81, "r²SCAN+rVV10": -1.81, "optB88-vdW": -1.8, "BEEF-vdW": -1.75}, {"member": "R–SH → RS* + H*"}, {"member": "R–SO₃H → RSO₃* + H*", "rev-vdW-DF2": -2.62, "r²SCAN+rVV10": -2.68, "optB88-vdW": -2.63, "BEEF-vdW": -2.59}]}]}